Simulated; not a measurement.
{"formula": "V3MoSe8", "space_group": "Pm", "property": "plasma frequency and Fermi velocity", "method": {"name": "r²SCAN+rVV10", "program": "The DFT code and BoltzTraP2 26.3.1", "known_error": "In our tests on 28 metals, its plasma frequencies missed the measured ones by 13% in the median and were mostly too high, most of all in the magnets Fe and FeSn, at 1.7 and 2.6 times the measured."}, "notes": ["BoltzTraP2 interpolated the bands from 632 irreducible k-points. The sums over the Fermi surface are at 300 K, without spin–orbit coupling. The plasma frequency is Drude's, unscreened. All electrons are taken to have one mean free path λ, which isn't calculated. Correlations that make electrons heavier are left out.", "These are the figures of the magnetic order that is given, and can change much with that order.", "The remaining notes are on the crystal's structure and ground state.", "Without a U, r²SCAN+rVV10 can turn an insulating sulfide or selenide with moments into a metal, as r²SCAN did GaV₄S₈ in our tests, though most such metals had no gap in HSE06 either.", "r²SCAN+rVV10 can give a metal moments that are too large, or that the real one lacks, and can choose the wrong order."], "caution": "The crystal's structure or ground state is in some doubt; see the notes after the results.", "structure": {"cell": {"a": 5.782, "b": 3.322, "c": 12.896, "beta": 98.65}, "sites": [["V", "1a", 0, 0, 0], ["V", "1a", 0.4941, 0, 0.499], ["V", "1b", 0.4999, 0.5, 0.9998], ["Mo", "1b", 0.0028, 0.5, 0.4991], ["Se", "1a", 0.2912, 0, 0.8755], ["Se", "1a", 0.3744, 0, 0.1236], ["Se", "1a", 0.7869, 0, 0.3726], ["Se", "1a", 0.8717, 0, 0.6255], ["Se", "1b", 0.2966, 0.5, 0.3727], ["Se", "1b", 0.3813, 0.5, 0.6251], ["Se", "1b", 0.7915, 0.5, 0.8758], ["Se", "1b", 0.8746, 0.5, 0.1239]], "relaxed_in": "r²SCAN+rVV10", "starting_structure": "a guess, made by putting other elements into another crystal's structure, and relaxing or resizing it with learned potentials"}, "values": {"plasma_frequency_eV": 0.88, "rms_fermi_velocity_1e5_m_per_s": 2.47, "resistivity_times_mean_free_path_1e-16_ohm_m2": 161, "lowest_plasma_frequency_eV": 0.22, "highest_plasma_frequency_eV": 1.09, "resistivity_times_mean_free_path_along_best_axis_1e-16_ohm_m2": 108, "resistivity_times_mean_free_path_along_worst_axis_1e-16_ohm_m2": null, "spin_polarisation_of_current_percent": 5}, "ground_state": {"method": "r²SCAN+rVV10", "program": "dft", "energy_above_hull_meV_per_atom": 24, "magnetic_order": "ferromagnetic", "kind_of_order_is_decided_in_this_method": false}, "notes_on_the_results": {"notes": ["The plasma frequency is 1.09 eV along a, 1.05 along b and 0.22 normal to the ab plane, with a root mean square of 0.88.", "The resistivity times λ is 108 × 10⁻¹⁶ Ω m² along a, 112 along b and 2400 normal to the ab plane, with a harmonic mean of 161. A product of over 999 isn't given as a value, since it is only rough, and the k-mesh's noise can make it far too low.", "The mean plasma frequency is 0.64 eV for the majority spin and 0.61 eV for the minority spin, which add in squares. In these sums the two spins have 0.04 and 0.06 states per eV and atom, with root-mean-square velocities of 2.72 and 2.26 × 10⁵ m/s. With one relaxation time, the current's spin polarisation is 5%, in favour of the majority spin.", "The remaining notes are on the crystal's structure and ground state.", "The magnetic order is undecided, since the lowest states are too close to rank with confidence."]}, "run_times": {"this_property": ["r²SCAN+rVV10 single point with band energies, 5 runs (12 atoms, 384 k-points, spin-polarised): from 61 s (bands at 88 k-points) to 4.8 min (bands at 320 k-points) on 16 vCPUs (Intel Xeon), summing to 14 min.", "BoltzTraP2, band interpolation and Boltzmann transport, 3 runs (12 atoms, 9 bands): from 4 s (233 irreducible k-points) to 6 s (88 irreducible k-points) on 4 vCPUs (Intel Xeon), summing to 14 s.", "Together these used 3.6 vCPU-hours."]}}